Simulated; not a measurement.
{"series": "Adsorption of compounds of Hf on bare anatase TiO₂(101)", "what_changes": "the ligands", "about": "These values are gathered from the members' own records, and the series may have further members that aren't given here. A pair of members is compared in the methods that have both. The methods disagree on it if two put it in opposite orders, each by more than any stated margin, and it's otherwise too close to tell if one is within that margin. Signs are counted likewise. A percentage is null where the mean size is within the margin. Agreement between methods doesn't show that they're right.", "quantities": [{"quantity": "adsorption energy, in eV", "methods_and_checks": ["Plane-wave PAW DFT, with one adsorbate in a periodic slab's cell. A learned potential proposed the poses, r²SCAN+rVV10 relaxed the best, and the other functionals took its lowest structure, which they relaxed again on metals and left as it was elsewhere, so another form may be lower in them. Each value is for the lowest structure found in which the adsorbate stays whole, counted from the clean slab and the free adsorbate, and is negative for binding. A member that reacted in every start, or in effect in its lowest structure, is missing. Reactions weren't searched for and no barrier was calculated, so a member with no remark on a lower product may be only metastable too. Members can also differ in their cell, as each one's coverage shows, and unlike surfaces in their slab's thickness and in how fully they're ended."], "members": [{"member": "HfCl4", "note": "0.9 per nm²; Hf bonded to the surface's O at 2.07 Å; its class is unchecked against measurements", "r²SCAN+rVV10": -2.64, "rev-vdW-DF2": -2.09, "RPBE-D3": -1.55, "HSE06-D3": -2.9, "ωB97M-V": -2.72}, {"member": "HfI4", "note": "0.9 per nm²; Hf bonded to the surface's O at 2.07 Å; its class is unchecked against measurements", "r²SCAN+rVV10": -2.52, "rev-vdW-DF2": -2.03, "RPBE-D3": -1.64, "HSE06-D3": -3.22, "ωB97M-V": -2.69}, {"member": "Hf(NMe2)4", "note": "0.5 per nm²; Hf bonded to the surface's O at 2.08 Å, with 1 Hf–N bond much stretched; its class is unchecked against measurements; its own record has a doubt", "r²SCAN+rVV10": -3.63, "rev-vdW-DF2": -2.91, "RPBE-D3": -2.78, "HSE06-D3": -3.81, "ωB97M-V": -3.84}, {"member": "HfCp(NMe2)3", "note": "0.5 per nm²; N bonded to the surface's Ti at 2.12 Å; its class is unchecked against measurements; its own record has a doubt", "r²SCAN+rVV10": -1.59, "rev-vdW-DF2": -1.15, "RPBE-D3": -1.36, "HSE06-D3": -1.78}], "agreement": {"margin": 0.05, "all methods": {"on_each_member's_sign": {"agree": 4, "disagree": 0}, "on_each_pair's_order": {"agree": 5, "disagree": 1}}, "rev-vdW-DF2 against r²SCAN+rVV10": {"on_each_member's_sign": {"agree": 4, "disagree": 0}, "on_each_pair's_order": {"agree": 6, "disagree": 0}, "mean_difference": 0.55, "mean_absolute_difference_as_percent_of_the_mean_size": 21.2, "mean_absolute_difference_in_changes_between_members_as_percent_of_their_mean_size": 14.4}, "RPBE-D3 against r²SCAN+rVV10": {"on_each_member's_sign": {"agree": 4, "disagree": 0}, "on_each_pair's_order": {"agree": 5, "disagree": 1}, "mean_difference": 0.763, "mean_absolute_difference_as_percent_of_the_mean_size": 29.4, "mean_absolute_difference_in_changes_between_members_as_percent_of_their_mean_size": 41.8}, "HSE06-D3 against r²SCAN+rVV10": {"on_each_member's_sign": {"agree": 4, "disagree": 0}, "on_each_pair's_order": {"agree": 5, "disagree": 1}, "mean_difference": -0.333, "mean_absolute_difference_as_percent_of_the_mean_size": 12.8, "mean_absolute_difference_in_changes_between_members_as_percent_of_their_mean_size": 26.1}, "ωB97M-V against r²SCAN+rVV10": {"on_each_member's_sign": {"agree": 3, "disagree": 0}, "on_each_pair's_order": {"agree": 2, "disagree": 0, "too_close_to_tell": 1}, "mean_difference": -0.153, "mean_absolute_difference_as_percent_of_the_mean_size": 5.2, "mean_absolute_difference_in_changes_between_members_as_percent_of_their_mean_size": 11.7}}}]}